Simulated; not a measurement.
{"material": "Cmcm ZrSi₂(021) on P-62m CaAgP(10-10)", "family": "metals on semiconductors and insulators", "design": {"substrate": "CaAgP", "film": "ZrSi2", "fit": 1}, "method": "One abrupt interface between two stoichiometric slabs in vacuum, at 0 K, with the film strained to the substrate. Indices are on the axes of each space group's standard setting. Each crystal was relaxed beforehand in r²SCAN+rVV10 in VASP. The learned potential PET-MAD ranked its faces and endings, and with D3 chose the arrangement, and but for magnetic metals and some other magnets set the film's thinning and inner displacements and each slab's far face, which DFT holds as they are. r²SCAN+rVV10 in our DFT code (PAW, 480 eV, dipole correction) relaxed up to 6 Å on each side of the interface, and the same atoms of each slab alone, for up to three pairs of endings. The values are those of the pair with the highest work of separation less the cost of its two cuts, which is the potential's less what the bare slabs gain in DFT. Band edges are those of the unstrained bulk crystals in HSE06, plus any spin–orbit shift from r²SCAN in VASP, lined up by the atoms' potentials in each slab's middle, and followed to the interface along any field there.", "check_against_measurements": {"summary": "The barriers were compared with published measurements on 249 pairs, whatever face was measured and with a pair's two barriers related by its measured gap, and were 0.45 eV off for electrons and 0.53 for holes (root mean square), with the largest misses on wide gaps. Their differences between two substrates under one metal beat predicting none, though for electrons only narrowly without the gaps of over 5 eV, but those between two metals on one substrate didn't: they were 0.44 eV off against 0.38, though 70% of those measured at 0.2 eV or more had the right sign. The works were compared with those of 62 pairs, mostly from liquid drops on ceramics or glass and then raised by 28% (the median by which the solid metals' calculated surface energies exceed their liquids' measured surface tensions), and were 0.76 J/m² too high on average, most of all on nitrides, SiC and diamond, and their differences were worse than predicting none (1.04 against 0.54 J/m²). The dipole is unchecked. Where two metals' barriers were calculated to differ by 0.65 eV or more, the measured difference was typically a third of that, so a ranking of metals is the calculation's, and may not hold in real contacts. The 25 electron barriers that were calculated at 0.6 eV or less, with 1.5 eV or more for holes, were 0.5 eV too low on average. About a fifth of the library was added after this comparison: most of its magnets, ordered alloys and semimetals, every crystal of over 24 atoms, and those with Pr, Nd or a noble gas. Eleven electron barriers with those metals, seven of them Cr's, were then 0.77 eV off, or 0.43 without Cr on BN, which was 2.2 eV too low. Three more were stopped unfinished.", "properties": {"electron barrier": {"bar": "missed, with an error in a change of substrate of 0.63 eV, against a bar of 0.40 and 1.31 for predicting no change", "least_change_taken_as_resolved": "0.65 eV"}, "hole barrier": {"bar": "missed, with an error in a change of substrate of 0.80 eV, against a bar of 0.40 and 1.71 for predicting no change", "least_change_taken_as_resolved": "0.8 eV"}}, "failed": {"a barrier's change between two metals on one substrate": "an error of 0.44 eV, against a bar of 0.40 and 0.38 for predicting no change", "work of separation": "an error in a change of 1.04 J/m², against a bar of 0.45 and 0.54 for predicting no change"}}, "known_limit": "Against measurements of liquid metals on crystals with a gap, this method's works of separation did worse than predicting no change. They are those of ideal, clean faces, and can be many times the measured ones, above all on diamond, SiC and nitrides.", "warnings": ["Nothing tests how far the two crystals would react in time, or whether this interface could be grown. Other faces, endings or oxygen contents can give very different values."], "caution": "Some of these results are doubtful; see the notes after them.", "substrate": {"formula": "CaAgP", "space_group": "P-62m", "lattice_lengths_A": [7.004, 7.004, 4.173], "face": "(10-10)", "cells_in_the_ending": 1, "outer_planes_before_relaxing": "Ag, P at 0.5 Å, Ca at 1.0 Å, Ca at 2.0 Å", "on_the_relaxed_bare_face": "each element's outermost atom lies at a depth of 0.0 Å for Ag, 0.3 Å for P and 0.5 Å for Ca", "hse06_gap_eV": 0.14, "r2scan_rvv10_gap_without_spin_orbit_coupling_eV": 0.08, "spin_orbit_coupling_included": true, "bare_ionisation_energy_eV": 3.72, "bare_electron_affinity_eV": 3.58}, "film": {"formula": "ZrSi2", "space_group": "Cmcm", "lattice_lengths_A": [3.682, 14.811, 3.664], "face": "(021)", "cells_in_the_ending": 1, "outer_planes_before_relaxing": "Si, Si at 0.3 Å, Zr₂ at 1.2 Å, Si at 2.0 Å", "on_the_relaxed_bare_face": "each element's outermost atom lies at a depth of 0.0 Å for Si and 1.1 Å for Zr", "note": "The lattice lengths are the unstrained crystal's, and the bare levels the strained film's.", "bare_work_function_eV": 4.83}, "fit": "4 cells of ZrSi₂(021) on 4 of CaAgP(10-10), with [100] along [1-210], in 116.9 Å² and 240 atoms; the film is strained by +1.0% and −4.9% in the plane and +1.7% along its normal", "values": {"electron_barrier_eV": -0.13, "hole_barrier_eV": 0.27, "work_of_separation_J_per_m2": 1.77, "shortest_distance_across_A": 2.23, "interface_dipole_eV": 1.37}, "standard_errors": {"electron_barrier_eV": 0.2, "hole_barrier_eV": 0.2, "interface_dipole_eV": 0.2}, "definitions": {"electron_barrier_eV": "The substrate's conduction edge less the Fermi level.", "hole_barrier_eV": "The Fermi level less the substrate's valence edge.", "work_of_separation_J_per_m2": "The energy to part the interface into two relaxed slabs, with the film still strained.", "shortest_distance_across_A": "The shortest distance between an atom of the substrate and one of the film.", "interface_dipole_eV": "How far joining raises the film's levels against the substrate's, from where a common vacuum level puts them.", "standard_errors": "Rough allowances for tied endings, a field in a slab, charge in r²SCAN's bands or a semimetal's gap on the k-mesh. They aren't statistical, and leave out the method's own error."}, "search": ["the learned potential PET-MAD, with D3's dispersion, relaxed 30 placings of 3 pairs of endings, and has a work of separation of 2.01 J/m² for this one", "CaAgP ends, before relaxing and in one cell of its face, in Ag, P at 0.5 Å, Ca at 1.0 Å, Ca at 2.0 Å", "ZrSi₂ ends, before relaxing and in one cell of its face, in Si, Si at 0.3 Å, Zr₂ at 1.2 Å, Si at 2.0 Å"], "other_endings": ["in the same DFT with CaAgP ending in CaAgP, Ag at 1.5 Å, P at 2.0 Å, Ca at 2.5 Å, which ranks 0.21 J/m² behind: electron barrier 0.02 eV, hole barrier 0.13 eV, dipole +1.65 eV and work of separation 1.55 J/m², with a bare ionisation energy of 3.31 eV for CaAgP and Si–P nearest across (its joined cell's furthest atom, of P, moved 0.78 Å; less sure, for charge in r²SCAN's own bands)", "in the same DFT with CaAgP ending in Ca, P at 0.5 Å, Ag at 1.0 Å, CaAgP at 2.5 Å, which ranks 0.36 J/m² behind: electron barrier 0.27 eV, hole barrier −0.13 eV, dipole +2.15 eV and work of separation 1.38 J/m², with a bare ionisation energy of 2.54 eV for CaAgP and Si–P nearest across (its joined cell's furthest atom, of Ag, moved 1.22 Å; less sure, for charge in r²SCAN's own bands, a negative barrier, a rearranged joined cell and the start of a reaction or of mixing)"], "bonding": "shortest distance across 2.23 Å (Si–P, the film's atom first); contacts within 1.17 times their covalent radii and 0.7 Å of both atoms' shortest: Si–P 2.6 per nm² at 2.23–2.38 Å, Si–Ag 6.8 per nm² at 2.51–2.95 Å, Si–Ca 3.4 per nm² at 2.67–2.97 Å, Zr–Ag 4.3 per nm² at 2.81–3.26 Å, Zr–P 3.4 per nm² at 2.82–3.08 Å", "structure": {"cell_A": [[0.0, 7.004, 0.0], [-16.691, 0.0, 0.0], [0.0, 0.0, 50.4]], "symbols": "Ca Ag P Ag P Ca Ca P Ag Ca Ag P Ag P Ca Ca P Ag Ca Ag P Ag P Ca Ca P Ag Ca Ag P Ag P Ca Ca P Ag Ca Ag P Ag P Ca Ca P Ag Ca Ag P Ag P Ca Ca P Ag Ca Ag P Ag P Ca Ca P Ag Ca Ag P Ag P Ca Ca P Ag Ca Ag P Ag P Ca Ca P Ag Ca Ag P Ag P Ca Ca P Ag Ca Ag P Ag P Ca Ca P Ag Ca Ag P Ag P Ca Ca P Ag Ca Ag P Ag P Ca Ca P Ag Ca Ag P Ag P Ca Ca P Ag Ca Ag P Ag P Ca Ca P Ag Ca Ag P Ag P Ca Ca P Ag Si Si Zr Zr Si Si Si Si Zr Zr Si Si Si Si Zr Zr Si Si Si Si Zr Zr Si Si Si Si Zr Zr Si Si Si Si Zr Zr Si Si Si Si Zr Zr Si Si Si Si Zr Zr Si Si Si Si Zr Zr Si Si Si Si Zr Zr Si Si Si Si Zr Zr Si Si Si Si Zr Zr Si Si Si Si Zr Zr Si Si Si Si Zr Zr Si Si Si Si Zr Zr Si Si Si Si Zr Zr Si Si", "substrate_atoms": 144, "positions_from_the_learned_potential_A": [[-12.52, 2.83, 7.07], [-10.43, 5.46, 7.22], [-12.52, 0.02, 7.07], [-10.44, 0.91, 8.54], [-10.43, 3.49, 8.95], [-12.52, 5.59, 9.55], [-12.52, 2.03, 10.58], [-10.43, 7.0, 11.09], [-10.43, 4.38, 11.56], [-12.52, 6.39, 13.08], [-10.43, 1.74, 13.08], [-12.52, 3.5, 13.08], [-10.43, 4.38, 14.6], [-10.43, 0.0, 15.1], [-12.52, 2.06, 15.58], [-12.52, 5.56, 16.64], [-10.43, 3.5, 17.12], [-10.43, 0.88, 17.62], [-12.52, 2.89, 19.14], [-10.43, 5.25, 19.14], [-12.52, 7.0, 19.14], [-10.43, 0.88, 20.67], [-10.43, 3.5, 21.17], [-12.52, 5.56, 21.65], [-12.52, 2.06, 22.71], [-10.43, 7.0, 23.19], [-10.43, 4.38, 23.69], [-12.53, 6.39, 25.18], [-10.46, 1.73, 25.23], [-12.52, 3.47, 25.34], [-10.41, 4.38, 26.6], [-10.43, 6.92, 27.22], [-12.53, 1.91, 27.88], [-12.53, 5.39, 28.64], [-10.76, 3.41, 29.79], [-10.27, 0.51, 29.7], [-8.35, 2.83, 7.07], [-6.26, 5.46, 7.22], [-8.34, 0.02, 7.07], [-6.26, 0.91, 8.54], [-6.26, 3.49, 8.95], [-8.35, 5.59, 9.55], [-8.35, 2.03, 10.58], [-6.26, 7.0, 11.09], [-6.26, 4.38, 11.56], [-8.35, 6.39, 13.08], [-6.26, 1.74, 13.08], [-8.35, 3.5, 13.08], [-6.26, 4.38, 14.6], [-6.26, 0.0, 15.1], [-8.35, 2.06, 15.58], [-8.35, 5.56, 16.64], [-6.26, 3.5, 17.12], [-6.26, 0.88, 17.62], [-8.35, 2.89, 19.14], [-6.26, 5.25, 19.14], [-8.35, 7.0, 19.14], [-6.26, 0.88, 20.67], [-6.26, 3.5, 21.17], [-8.35, 5.56, 21.65], [-8.35, 2.06, 22.71], [-6.26, 7.0, 23.19], [-6.26, 4.38, 23.69], [-8.33, 6.41, 25.19], [-6.26, 1.76, 25.2], [-8.37, 3.5, 25.21], [-6.26, 4.4, 26.63], [-6.28, 0.03, 27.19], [-8.4, 2.05, 27.73], [-8.28, 5.5, 28.73], [-6.36, 3.53, 29.05], [-6.32, 0.99, 29.63], [-4.17, 2.83, 7.07], [-2.08, 5.46, 7.22], [-4.17, 0.02, 7.07], [-2.09, 0.91, 8.54], [-2.09, 3.49, 8.95], [-4.17, 5.59, 9.55], [-4.17, 2.03, 10.58], [-2.09, 7.0, 11.09], [-2.09, 4.38, 11.56], [-4.17, 6.39, 13.08], [-2.09, 1.74, 13.08], [-4.17, 3.5, 13.08], [-2.09, 4.38, 14.6], [-2.09, 0.0, 15.1], [-4.17, 2.06, 15.58], [-4.17, 5.56, 16.64], [-2.09, 3.5, 17.12], [-2.09, 0.88, 17.62], [-4.17, 2.89, 19.14], [-2.09, 5.25, 19.14], [-4.17, 7.0, 19.14], [-2.09, 0.88, 20.67], [-2.09, 3.5, 21.17], [-4.17, 5.56, 21.65], [-4.17, 2.06, 22.71], [-2.09, 7.0, 23.19], [-2.09, 4.38, 23.69], [-4.17, 6.43, 25.18], [-2.08, 1.76, 25.2], [-4.17, 3.52, 25.19], [-2.05, 4.41, 26.63], [-2.05, 0.01, 27.19], [-4.16, 2.09, 27.75], [-4.16, 5.52, 28.56], [-2.0, 3.48, 29.03], [-1.92, 0.98, 29.65], [-0.0, 2.83, 7.07], [-14.6, 5.46, 7.22], [-16.69, 0.02, 7.07], [-14.61, 0.91, 8.54], [-14.6, 3.49, 8.95], [-0.0, 5.59, 9.55], [-0.0, 2.03, 10.58], [-14.61, 7.0, 11.09], [-14.6, 4.38, 11.56], [0.0, 6.39, 13.08], [-14.6, 1.74, 13.08], [0.0, 3.5, 13.08], [-14.6, 4.38, 14.6], [-14.6, 0.0, 15.1], [0.0, 2.06, 15.58], [0.0, 5.56, 16.64], [-14.6, 3.5, 17.12], [-14.6, 0.88, 17.62], [0.0, 2.89, 19.14], [-14.6, 5.25, 19.14], [0.0, 7.0, 19.14], [-14.6, 0.88, 20.67], [-14.6, 3.5, 21.17], [0.0, 5.56, 21.65], [0.0, 2.06, 22.71], [-14.6, 7.0, 23.19], [-14.6, 4.38, 23.69], [-0.01, 6.4, 25.2], [-14.57, 1.73, 25.22], [-16.66, 3.49, 25.19], [-14.65, 4.37, 26.64], [-14.62, 6.91, 27.23], [-16.62, 2.03, 27.7], [-0.11, 5.47, 28.89], [-14.69, 3.42, 29.75], [-14.66, 0.45, 29.71], [-0.79, 6.95, 43.33], [-13.57, 6.95, 42.9], [-2.61, 5.2, 42.22], [-15.65, 5.2, 42.09], [-12.93, 5.2, 41.34], [-0.96, 6.95, 41.0], [-15.48, 6.95, 40.02], [-3.66, 5.2, 39.62], [-0.95, 5.2, 38.93], [-13.96, 5.2, 38.67], [-2.9, 6.95, 37.98], [-16.07, 6.95, 37.65], [-13.9, 6.96, 36.66], [-2.04, 5.2, 36.33], [-16.01, 5.2, 35.61], [-3.99, 6.97, 35.35], [-1.26, 6.96, 34.75], [-14.46, 6.94, 34.31], [-3.9, 5.08, 33.43], [-0.36, 5.23, 32.91], [-14.31, 5.24, 32.19], [-2.37, 6.91, 32.28], [-16.5, 0.08, 31.39], [-12.5, 0.09, 30.97], [-9.13, 5.2, 43.33], [-5.23, 5.2, 42.9], [-10.96, 3.45, 42.22], [-7.31, 3.45, 42.09], [-4.58, 3.45, 41.34], [-9.31, 5.2, 41.0], [-7.13, 5.2, 40.02], [-12.01, 3.45, 39.62], [-9.3, 3.45, 38.93], [-5.61, 3.45, 38.67], [-11.24, 5.2, 37.98], [-7.73, 5.2, 37.65], [-5.55, 5.21, 36.66], [-10.39, 3.45, 36.33], [-7.68, 3.44, 35.65], [-12.33, 5.21, 35.37], [-9.61, 5.18, 34.68], [-6.11, 5.09, 34.3], [-12.31, 3.52, 33.3], [-8.67, 3.42, 32.94], [-5.98, 3.42, 31.82], [-10.67, 5.18, 31.99], [-8.02, 5.27, 31.56], [-4.2, 5.3, 31.21], [-0.79, 3.45, 43.33], [-13.57, 3.45, 42.9], [-2.61, 1.7, 42.22], [-15.65, 1.7, 42.09], [-12.93, 1.7, 41.34], [-0.96, 3.45, 41.0], [-15.48, 3.45, 40.02], [-3.66, 1.7, 39.62], [-0.95, 1.7, 38.93], [-13.96, 1.7, 38.67], [-2.9, 3.45, 37.98], [-16.07, 3.45, 37.65], [-13.9, 3.46, 36.66], [-2.04, 1.7, 36.33], [-16.0, 1.72, 35.61], [-3.98, 3.42, 35.43], [-1.27, 3.47, 34.63], [-14.45, 3.5, 34.31], [-3.98, 1.78, 33.25], [-0.41, 1.7, 33.03], [-14.32, 1.73, 32.35], [-2.31, 3.44, 31.75], [-16.27, 3.43, 31.49], [-12.67, 3.39, 30.94], [-9.13, 1.7, 43.33], [-5.23, 1.7, 42.9], [-10.96, 6.95, 42.22], [-7.31, 6.95, 42.09], [-4.58, 6.95, 41.34], [-9.31, 1.7, 41.0], [-7.13, 1.7, 40.02], [-12.01, 6.95, 39.62], [-9.3, 6.95, 38.93], [-5.61, 6.95, 38.67], [-11.24, 1.7, 37.98], [-7.73, 1.7, 37.65], [-5.55, 1.7, 36.66], [-10.39, 6.96, 36.33], [-7.64, 6.95, 35.62], [-12.33, 1.71, 35.34], [-9.61, 1.71, 34.71], [-6.12, 1.78, 34.27], [-12.28, 6.94, 33.31], [-8.76, 6.94, 33.1], [-6.01, 6.9, 32.41], [-10.7, 1.77, 32.17], [-8.14, 1.45, 31.35], [-4.16, 1.37, 30.92]], "relaxed_positions_A": [[-12.52, 2.83, 7.07], [-10.43, 5.46, 7.22], [-12.52, 0.02, 7.07], [-10.44, 0.91, 8.54], [-10.43, 3.49, 8.95], [-12.52, 5.59, 9.55], [-12.52, 2.03, 10.58], [-10.43, 7.0, 11.09], [-10.43, 4.38, 11.56], [-12.52, 6.39, 13.08], [-10.43, 1.74, 13.08], [-12.52, 3.5, 13.08], [-10.43, 4.38, 14.6], [-10.43, 0.0, 15.1], [-12.52, 2.06, 15.58], [-12.52, 5.56, 16.64], [-10.43, 3.5, 17.12], [-10.43, 0.88, 17.62], [-12.52, 2.89, 19.14], [-10.43, 5.25, 19.14], [-12.52, 7.0, 19.14], [-10.43, 0.88, 20.67], [-10.43, 3.5, 21.17], [-12.52, 5.56, 21.65], [-12.52, 2.06, 22.71], [-10.43, 7.0, 23.19], [-10.43, 4.38, 23.69], [-12.54, 6.38, 25.21], [-10.47, 1.72, 25.25], [-12.53, 3.45, 25.34], [-10.43, 4.43, 26.59], [-10.44, 6.94, 27.24], [-12.56, 1.9, 27.93], [-12.55, 5.39, 28.69], [-10.78, 3.41, 29.82], [-10.31, 0.53, 29.7], [-8.35, 2.83, 7.07], [-6.26, 5.46, 7.22], [-8.34, 0.02, 7.07], [-6.26, 0.91, 8.54], [-6.26, 3.49, 8.95], [-8.35, 5.59, 9.55], [-8.35, 2.03, 10.58], [-6.26, 7.0, 11.09], [-6.26, 4.38, 11.56], [-8.35, 6.39, 13.08], [-6.26, 1.74, 13.08], [-8.35, 3.5, 13.08], [-6.26, 4.38, 14.6], [-6.26, 0.0, 15.1], [-8.35, 2.06, 15.58], [-8.35, 5.56, 16.64], [-6.26, 3.5, 17.12], [-6.26, 0.88, 17.62], [-8.35, 2.89, 19.14], [-6.26, 5.25, 19.14], [-8.35, 7.0, 19.14], [-6.26, 0.88, 20.67], [-6.26, 3.5, 21.17], [-8.35, 5.56, 21.65], [-8.35, 2.06, 22.71], [-6.26, 7.0, 23.19], [-6.26, 4.38, 23.69], [-8.33, 6.41, 25.2], [-6.27, 1.76, 25.2], [-8.4, 3.49, 25.21], [-6.29, 4.42, 26.61], [-6.29, 0.05, 27.18], [-8.4, 2.07, 27.77], [-8.25, 5.57, 28.8], [-6.36, 3.57, 29.05], [-6.29, 1.08, 29.66], [-4.17, 2.83, 7.07], [-2.08, 5.46, 7.22], [-4.17, 0.02, 7.07], [-2.09, 0.91, 8.54], [-2.09, 3.49, 8.95], [-4.17, 5.59, 9.55], [-4.17, 2.03, 10.58], [-2.09, 7.0, 11.09], [-2.09, 4.38, 11.56], [-4.17, 6.39, 13.08], [-2.09, 1.74, 13.08], [-4.17, 3.5, 13.08], [-2.09, 4.38, 14.6], [-2.09, 0.0, 15.1], [-4.17, 2.06, 15.58], [-4.17, 5.56, 16.64], [-2.09, 3.5, 17.12], [-2.09, 0.88, 17.62], [-4.17, 2.89, 19.14], [-2.09, 5.25, 19.14], [-4.17, 7.0, 19.14], [-2.09, 0.88, 20.67], [-2.09, 3.5, 21.17], [-4.17, 5.56, 21.65], [-4.17, 2.06, 22.71], [-2.09, 7.0, 23.19], [-2.09, 4.38, 23.69], [-4.17, 6.42, 25.19], [-2.08, 1.75, 25.21], [-4.18, 3.52, 25.16], [-2.04, 4.42, 26.62], [-2.06, 0.02, 27.2], [-4.19, 2.11, 27.71], [-4.17, 5.53, 28.57], [-2.06, 3.48, 29.01], [-1.96, 1.0, 29.67], [-0.0, 2.83, 7.07], [-14.6, 5.46, 7.22], [-16.69, 0.02, 7.07], [-14.61, 0.91, 8.54], [-14.6, 3.49, 8.95], [-0.0, 5.59, 9.55], [-0.0, 2.03, 10.58], [-14.61, 7.0, 11.09], [-14.6, 4.38, 11.56], [0.0, 6.39, 13.08], [-14.6, 1.74, 13.08], [0.0, 3.5, 13.08], [-14.6, 4.38, 14.6], [-14.6, 0.0, 15.1], [0.0, 2.06, 15.58], [0.0, 5.56, 16.64], [-14.6, 3.5, 17.12], [-14.6, 0.88, 17.62], [0.0, 2.89, 19.14], [-14.6, 5.25, 19.14], [0.0, 7.0, 19.14], [-14.6, 0.88, 20.67], [-14.6, 3.5, 21.17], [0.0, 5.56, 21.65], [0.0, 2.06, 22.71], [-14.6, 7.0, 23.19], [-14.6, 4.38, 23.69], [-0.02, 6.39, 25.21], [-14.59, 1.72, 25.24], [-16.66, 3.48, 25.18], [-14.66, 4.35, 26.68], [-14.64, 6.91, 27.23], [-16.65, 2.03, 27.73], [-0.14, 5.45, 28.96], [-14.69, 3.43, 29.76], [-14.67, 0.46, 29.7], [-0.74, 6.95, 43.38], [-13.53, 6.95, 42.95], [-2.57, 5.2, 42.27], [-15.61, 5.19, 42.14], [-12.88, 5.19, 41.38], [-0.92, 6.95, 41.05], [-15.43, 6.95, 40.07], [-3.62, 5.2, 39.67], [-0.91, 5.2, 38.98], [-13.91, 5.2, 38.72], [-2.85, 6.95, 38.03], [-16.03, 6.95, 37.7], [-13.85, 6.95, 36.71], [-2.0, 5.2, 36.38], [-15.96, 5.2, 35.67], [-3.95, 6.96, 35.39], [-1.21, 6.95, 34.77], [-14.4, 6.95, 34.35], [-3.94, 5.1, 33.45], [-0.33, 5.22, 32.97], [-14.28, 5.23, 32.25], [-2.35, 6.9, 32.32], [-16.46, 0.07, 31.41], [-12.53, 0.09, 30.97], [-9.09, 5.2, 43.38], [-5.18, 5.2, 42.95], [-10.91, 3.44, 42.27], [-7.26, 3.44, 42.14], [-4.54, 3.44, 41.38], [-9.27, 5.2, 41.05], [-7.09, 5.2, 40.07], [-11.96, 3.45, 39.67], [-9.25, 3.45, 38.98], [-5.57, 3.45, 38.72], [-11.2, 5.19, 38.03], [-7.68, 5.2, 37.7], [-5.51, 5.2, 36.71], [-10.34, 3.45, 36.38], [-7.63, 3.43, 35.69], [-12.3, 5.21, 35.4], [-9.58, 5.16, 34.71], [-6.09, 5.11, 34.37], [-12.25, 3.51, 33.37], [-8.64, 3.39, 32.95], [-5.93, 3.42, 32.09], [-10.64, 5.2, 32.04], [-7.97, 5.24, 31.6], [-4.2, 5.29, 31.23], [-0.74, 3.44, 43.38], [-13.53, 3.44, 42.95], [-2.57, 1.69, 42.27], [-15.61, 1.69, 42.14], [-12.88, 1.69, 41.38], [-0.92, 3.45, 41.05], [-15.43, 3.45, 40.07], [-3.62, 1.7, 39.67], [-0.91, 1.69, 38.98], [-13.91, 1.7, 38.72], [-2.85, 3.44, 38.03], [-16.03, 3.45, 37.7], [-13.85, 3.45, 36.71], [-2.0, 1.7, 36.38], [-15.95, 1.71, 35.66], [-3.95, 3.42, 35.44], [-1.23, 3.46, 34.66], [-14.4, 3.5, 34.36], [-3.95, 1.73, 33.28], [-0.38, 1.71, 33.06], [-14.29, 1.74, 32.39], [-2.28, 3.42, 31.83], [-16.28, 3.45, 31.5], [-12.66, 3.41, 31.01], [-9.09, 1.69, 43.38], [-5.18, 1.69, 42.95], [-10.91, 6.95, 42.27], [-7.26, 6.95, 42.14], [-4.54, 6.94, 41.38], [-9.27, 1.69, 41.05], [-7.09, 1.7, 40.07], [-11.96, 6.95, 39.67], [-9.25, 6.95, 38.98], [-5.57, 6.95, 38.72], [-11.2, 1.69, 38.03], [-7.68, 1.7, 37.7], [-5.51, 1.7, 36.71], [-10.34, 6.95, 36.38], [-7.61, 6.94, 35.69], [-12.3, 1.71, 35.38], [-9.56, 1.71, 34.73], [-6.07, 1.74, 34.35], [-12.26, 6.94, 33.32], [-8.74, 6.94, 33.14], [-5.97, 6.9, 32.46], [-10.67, 1.76, 32.2], [-8.11, 1.44, 31.37], [-4.16, 1.39, 30.95]], "largest_force_eV_per_A": 0.049}, "notes_on_the_results": {"warnings": ["The Fermi level has reached r²SCAN's own conduction band, whose carriers hold it back, so the barriers are less sure. The edges are read just behind the relaxed atoms.", "A negative barrier's size isn't reliable, since the edges were corrected after the charge had settled, and the k-mesh misses the band's extremum. It means that there is little or no barrier, and that the other is about the gap."]}, "run_times": ["structure search with the learned potential PET-MAD and D3 (240 atoms): 374 s on 16 vCPUs (AMD EPYC).", "r²SCAN+rVV10 potentials and edges of a bulk crystal in our DFT code (9 atoms): 7 s on 16 vCPUs (AMD EPYC).", "HSE06 band edges of a bulk crystal in our DFT code (9 atoms): 9 s on 16 vCPUs (AMD EPYC).", "r²SCAN+rVV10 relaxation of a slab in our DFT code, 7 runs (96 to 240 atoms): 100 to 2,582 s each on 16 vCPUs (AMD EPYC, Intel Xeon).", "r²SCAN+rVV10 single point of a slab in our DFT code, 3 runs (240 atoms): 393 to 416 s each on 60 vCPUs (AMD EPYC).", "r²SCAN+rVV10 single point of a slab in our DFT code, 4 runs (96 to 144 atoms): 56 to 338 s each on 16 vCPUs (AMD EPYC, Intel Xeon)."]}